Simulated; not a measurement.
{"series": "Adsorption of the chlorosilanes on bare amorphous InGaZnO₄", "what_changes": "the number of Cl", "about": "These values are gathered from the members' own records, and the series may have further members that aren't given here. A pair of members is compared in the methods that have both. The methods disagree on it if two put it in opposite orders, each by more than any stated margin, and it's otherwise too close to tell if one is within that margin. Signs are counted likewise. A percentage is null where the mean size is within the margin. Agreement between methods doesn't show that they're right.", "quantities": [{"quantity": "adsorption energy, in eV", "methods_and_checks": ["Plane-wave PAW DFT, with one adsorbate in a periodic slab's cell. A learned potential proposed the poses, r²SCAN+rVV10 relaxed the best, and the other functionals took its lowest structure, which they relaxed again on metals and left as it was elsewhere, so another form may be lower in them. Each value is for the lowest structure found in which the adsorbate stays whole, counted from the clean slab and the free adsorbate, and is negative for binding. A member that reacted in every start, or in effect in its lowest structure, is missing. Reactions weren't searched for and no barrier was calculated, so a member with no remark on a lower product may be only metastable too. Members can also differ in their cell, as each one's coverage shows, and unlike surfaces in their slab's thickness and in how fully they're ended."], "members": [{"member": "SiH4", "note": "0.9 per nm²; H partly bonded to the surface's Zn at 1.86 Å; the search also met a lower product of a reaction, at -2.08 eV in r²SCAN+rVV10; its class is unchecked against measurements", "r²SCAN+rVV10": -0.62, "rev-vdW-DF2": -0.49, "RPBE-D3": -0.5, "HSE06-D3": -0.64, "ωB97M-V": -0.59}, {"member": "SiH2Cl2", "note": "0.9 per nm²; Si bonded to the surface's O at 1.84 Å; the search also met a lower product of a reaction, at -2.95 eV in r²SCAN+rVV10; its class is unchecked against measurements", "r²SCAN+rVV10": -1.21, "rev-vdW-DF2": -0.99, "RPBE-D3": -0.87, "HSE06-D3": -1.28, "ωB97M-V": -1.22}, {"member": "SiHCl3", "note": "0.9 per nm²; Si bonded to the surface's O at 1.65 Å, with 1 Si–H bond much stretched, reaching below the outermost atoms; the search also met a lower product of a reaction, at -3.10 eV in r²SCAN+rVV10; its class is unchecked against measurements; its own record has a doubt", "r²SCAN+rVV10": -1.42, "rev-vdW-DF2": -1.03, "RPBE-D3": -0.84, "HSE06-D3": -1.46, "ωB97M-V": -1.4}, {"member": "SiCl4", "note": "0.9 per nm²; Si bonded to the surface's O at 1.74 Å, reaching below the outermost atoms; the search also met a lower product of a reaction, at -3.12 eV in r²SCAN+rVV10; its class is unchecked against measurements", "r²SCAN+rVV10": -1.37, "rev-vdW-DF2": -1.0, "RPBE-D3": -0.84, "HSE06-D3": -1.5, "ωB97M-V": -1.42}], "agreement": {"margin": 0.05, "all methods": {"on_each_member's_sign": {"agree": 4, "disagree": 0}, "on_each_pair's_order": {"agree": 3, "disagree": 0, "too_close_to_tell": 3}}, "rev-vdW-DF2 against r²SCAN+rVV10": {"on_each_member's_sign": {"agree": 4, "disagree": 0}, "on_each_pair's_order": {"agree": 3, "disagree": 0, "too_close_to_tell": 3}, "mean_difference": 0.277, "mean_absolute_difference_as_percent_of_the_mean_size": 24.0, "mean_absolute_difference_in_changes_between_members_as_percent_of_their_mean_size": 36.3}, "RPBE-D3 against r²SCAN+rVV10": {"on_each_member's_sign": {"agree": 4, "disagree": 0}, "on_each_pair's_order": {"agree": 3, "disagree": 0, "too_close_to_tell": 3}, "mean_difference": 0.393, "mean_absolute_difference_as_percent_of_the_mean_size": 34.0, "mean_absolute_difference_in_changes_between_members_as_percent_of_their_mean_size": 61.3}, "HSE06-D3 against r²SCAN+rVV10": {"on_each_member's_sign": {"agree": 4, "disagree": 0}, "on_each_pair's_order": {"agree": 5, "disagree": 0, "too_close_to_tell": 1}, "mean_difference": -0.065, "mean_absolute_difference_as_percent_of_the_mean_size": 5.6, "mean_absolute_difference_in_changes_between_members_as_percent_of_their_mean_size": 14.1}, "ωB97M-V against r²SCAN+rVV10": {"on_each_member's_sign": {"agree": 4, "disagree": 0}, "on_each_pair's_order": {"agree": 5, "disagree": 0, "too_close_to_tell": 1}, "mean_difference": -0.0025, "mean_absolute_difference_as_percent_of_the_mean_size": 2.4, "mean_absolute_difference_in_changes_between_members_as_percent_of_their_mean_size": 10.5}}}]}